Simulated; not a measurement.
{"series": "A film of wurtzite AlN (0001), 8 cation planes thick, at the polar bulk's lattice, between two like electrodes, polarised upwards, with one N vacancy in the layer of cation plane 2", "what_changes": "both electrodes", "about": "These values are gathered from the members' own records, and the series may have further members that aren't given here. A pair of members is compared in the methods that have both. The methods disagree on it if two put it in opposite orders, each by more than any stated margin, and it's otherwise too close to tell if one is within that margin. Signs are counted likewise. A percentage is null where the mean size is within the margin. Agreement between methods doesn't show that they're right.", "quantities": [{"quantity": "the energy to make the defect, in eV, against half of N₂", "methods_and_checks": ["Each is a shorted, periodic stack at 0 K, relaxed in r²SCAN+rVV10 in VASP from one domain, with interfaces that the learned potential PET-MAD proposed. The other methods are single points on that structure. The electrodes are strained onto the film, by amounts and in cells that can differ between members. An alloy is one ordered arrangement. A stack with an electrode of pure Fe, Co or Ni has collinear spin, and any other has no spin, even if it's magnetic. A defect can trade electrons with the electrodes, and a charged one is then a sheet of charge, which can cost more than a dilute one would. These energies have no measured values to be checked against. Faces of nearly the same energy can have very different barriers, and the search can miss a lower one. Between HfO₂, Hf₀.₅Zr₀.₅O₂ and ZrO₂ on one electrode, beyond the usual shift between those films, 30% of the barriers differed by over 0.25 eV (14% of their mean), and the worst by 2.5 eV, which can reverse the change on switching. So such a difference may come from the face that was found, and not from the film or electrode."], "members": [{"member": "Al(111)", "note": "There is one in 58 Å², and the emptied site is 1.9 Å above the bottom cation plane. Its cell has 58 Å², with an electrode strained by up to 3%. It has doubts on a distorted electrode.", "r²SCAN+rVV10": 5.68, "PBEsol": 4.97, "LDA": 5.49, "RPBE": 4.44}, {"member": "W(110)", "note": "There is one in 42 Å², and the emptied site is 2.0 Å above the bottom cation plane. Its cell has 42 Å², with an electrode strained by up to 2%.", "r²SCAN+rVV10": 5.21, "PBEsol": 4.68, "LDA": 5.18, "RPBE": 4.05}], "agreement": {"margin": 0.05, "all methods": {"on_each_member's_sign": {"agree": 2, "disagree": 0}, "on_each_pair's_order": {"agree": 1, "disagree": 0}}, "PBEsol against r²SCAN+rVV10": {"on_each_member's_sign": {"agree": 2, "disagree": 0}, "on_each_pair's_order": {"agree": 1, "disagree": 0}, "mean_difference": -0.62, "mean_absolute_difference_as_percent_of_the_mean_size": 11.4, "mean_absolute_difference_in_changes_between_members_as_percent_of_their_mean_size": 38.3}, "LDA against r²SCAN+rVV10": {"on_each_member's_sign": {"agree": 2, "disagree": 0}, "on_each_pair's_order": {"agree": 1, "disagree": 0}, "mean_difference": -0.11, "mean_absolute_difference_as_percent_of_the_mean_size": 2.0, "mean_absolute_difference_in_changes_between_members_as_percent_of_their_mean_size": 34.0}, "RPBE against r²SCAN+rVV10": {"on_each_member's_sign": {"agree": 2, "disagree": 0}, "on_each_pair's_order": {"agree": 1, "disagree": 0}, "mean_difference": -1.2, "mean_absolute_difference_as_percent_of_the_mean_size": 22.0, "mean_absolute_difference_in_changes_between_members_as_percent_of_their_mean_size": 17.0}}}]}